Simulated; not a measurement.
{"film": "amorphous In–Ga–Zn oxide (In:Ga:Zn = 1:3:2)", "defect": "one F in place of an O", "method": "Plane-wave PAW DFT in our DFT code, at the one k-point (¼, ¼, ¼) and at the film's own fixed lattice. r²SCAN found the structures, with the middle of a smooth cutoff at 330 eV in the searches and then at 540 eV. HSE06, DD-PBE0 and HISS are single points at those structures, at 510 eV. DD-PBE0 has 1/ε∞ = 0.294 of exact exchange, by the film's calculated ε∞, and HISS is a double range-separated hybrid. An even number of electrons was relaxed without spin, and then tested for a lower magnetic state in r²SCAN, but not in the hybrids. \"HSE06, relaxed\" is no single point, but has each structure converged again in HSE06. At each charge DFT relaxed starting structures about the site. Where a first round of those gave a form of the wanted sort, with an even number of electrons, a learned potential proposed more. The lowest form of that sort was taken, which needn't be the lowest in the cell. Where hops were searched, it then settled, step by step, into any lower minimum that it reaches with its charge kept, either over less than 0.2 eV or, if that minimum is no hop away, by a way no higher than its lowest hop. The film wasn't annealed about it. At +1 it's the ion F⁻ at the chosen O's site, or within 2.5 Å of it. At −1, r²SCAN searched for a form that traps two further electrons on metals, of which one lies within 4.2 Å of that site or of the ion. Where there is none, or the level (+1/−1) lies over the conduction edge, it's a shallow donor as far as this search shows, and any such trap is at most metastable. Its starts had the ion at or beside its site, so that form and level are for an ion that has had no time to diffuse away. Parting into a neutral vacancy and a distant ion is often lower, and is estimated apart, where both were calculated. That adds the vacancy's formation energy to that of the added ion that is its cell's lowest in r²SCAN, with no interaction or barrier. Charge 0 wasn't searched, since all three traps of one electron that we tested gave it to the band in a larger cell. A hop moves the defect by over 1.5 Å, or changes which anions are bonded to each other. It keeps its charge all the way, and in r²SCAN has a barrier back of at least 0.15 eV. Ways on which the charge leaves for a band weren't aimed at, and don't count. A move of under 2.5 Å counts only if the ion both loses a metal and gains one. Changing places with an O was hardly searched. A hop may only cross the void that it's in, and leaving that can take several times as much, so the lowest doesn't show how mobile it is. Its hops were aimed at places between the film's atoms. Most leave its own site vacant, though an O may move in. Those by way of a second vacancy, which may be far lower, weren't searched. A hop's barrier is r²SCAN's highest saddle over the start, with no zero-point energy or correction for images. Where it has several, those within 0.1 eV of that one were tested too, and some lower ones, as where its prefactor is large. Its rate adds the waiting time over any of them that lengthens the wait by a quarter or more in some method. An untested one may still be the slowest. A rate is along that one way, and counts no time in any minimum but the start. A hop's end may fall further. A single hop may be undone, so these aren't the activation energies of diffusion. Rates are from harmonic transition-state theory with quantum modes and no thermal expansion, times Skodje and Truhlar's tunnelling factor for a parabolic barrier. A prefactor is one saddle's rate divided by exp(−barrier/kT), so it includes the zero-point energy, which the barrier leaves out. Every method's rate has r²SCAN's prefactor, in which any other mode within 15 cm⁻¹ of zero counts as 15. A hop is a site's lowest of its sort in r²SCAN, even where the defect would sooner ionise. A site has no value where none of that sort was converged, and may have none where its search suggests a lower one, so those that have one needn't be typical. Nor has it one in a method in which the hop is shallow, with a filled level at its start or a counted saddle over the conduction edge or within 0.3 eV of it. Of a site's hops that end with the same sort of bonds among anions, only the lowest counts, and none does where a lower way was left unjoined. Two sites that lead to one form and hop count once. Each quantity is over the sites that have it in all the methods shown, if there are at least four, and a method that lacks over a fifth of its sites isn't shown. Any groups are by the metals about the defect's anion at the start.", "film's_making": "The film is modelled by 8 cubic, periodic and stoichiometric cells of 168 atoms, with no surface and no hydrogen of their own. A learned potential cooled each from a melt, at 10 K/ps from 1,900 to 700 K, at no pressure. r²SCAN relaxed the cells to zero pressure, though a cube keeps a shear stress of about 1 GPa, and aged them: it put a vacancy (neutral, and +2) or a proton at each O, or a hydride beside each metal atom, relaxed, undid that and relaxed again, and kept any form that was over 0.04 eV lower with no O–O or metal–metal bond. A wider search can still find lower ones. A sputtered or ALD film isn't made so, and its structure may differ.", "known_errors": {"hops": "At 14 sites of seven such defects in two compositions, r²SCAN's search was repeated with about twice the starts and paths. Two, of F and Cl in an O's place, found lower starts and hadn't ended. Of the others' 14 lowest barriers, eight stayed within 0.05 eV, and six fell, by 3 to 23%, so a lower hop is often missed. Converged again in cells four times as large, in r²SCAN at the lower cutoff, 13 barriers moved by 0.06 eV (root mean square; 4% of their mean), and one of them by about 20%. Another, which moves 26 atoms, didn't converge there. At the same structures, 94 r²SCAN barriers, none of them O₂'s, differed in VASP by 0.05 eV (root mean square; 4% of their mean), and the oxide ion's by 9%. Against the RPA at the same structures, 131 barriers of F, Cl, N₂ and the oxide ion differed by 8% in r²SCAN, 4% in HSE06, 5% in DD-PBE0 and 14% in HISS (root mean squares, over their mean of 1.3 eV). These defects' prefactors weren't tested, and nor was the harmonic approximation."}, "lab_check": {"hops": "We know of no measured barrier or rate that is surely this defect's, so these values are unchecked."}, "density_g/cm³": 5.48, "sites": "16 in 8 cells, each an O that was chosen at random, apart from its cell's others", "sites_at_which_a_hop_was_found,_by_charge": {"+1": 15}, "the barrier of the lowest hop found at charge +1 (F moves to another place), in eV": {"sites": 11, "mean": {"r²SCAN": 1.62, "HSE06": 1.63, "DD-PBE0": 1.65, "HISS": 1.72, "HSE06, relaxed": 1.63}, "standard_deviation": {"r²SCAN": 0.47, "HSE06": 0.45, "DD-PBE0": 0.45, "HISS": 0.46, "HSE06, relaxed": 0.45}, "least": {"r²SCAN": 0.83, "HSE06": 0.83, "DD-PBE0": 0.85, "HISS": 0.91, "HSE06, relaxed": 0.83}, "most": {"r²SCAN": 2.3, "HSE06": 2.14, "DD-PBE0": 2.13, "HISS": 2.21, "HSE06, relaxed": 2.14}, "note": "Those that have it needn't be typical."}, "log10 of the rate per second of the lowest hop found at charge +1 (F moves to another place), at 100 °C": {"sites": 11, "mean": {"r²SCAN": -9.2, "HSE06": -9.3, "DD-PBE0": -9.6, "HISS": -10.6, "HSE06, relaxed": -9.3}, "standard_deviation": {"r²SCAN": 6.5, "HSE06": 6.3, "DD-PBE0": 6.2, "HISS": 6.2, "HSE06, relaxed": 6.3}}, "log10 of the rate per second of the lowest hop found at charge +1 (F moves to another place), at 250 °C": {"sites": 11, "mean": {"r²SCAN": -2.9, "HSE06": -3.0, "DD-PBE0": -3.2, "HISS": -3.9, "HSE06, relaxed": -3.0}, "standard_deviation": {"r²SCAN": 4.7, "HSE06": 4.5, "DD-PBE0": 4.5, "HISS": 4.5, "HSE06, relaxed": 4.5}}, "log10 of the rate per second of the lowest hop found at charge +1 (F moves to another place), at 400 °C": {"sites": 11, "mean": {"r²SCAN": 0.5, "HSE06": 0.5, "DD-PBE0": 0.3, "HISS": -0.2, "HSE06, relaxed": 0.5}, "standard_deviation": {"r²SCAN": 3.7, "HSE06": 3.5, "DD-PBE0": 3.5, "HISS": 3.5, "HSE06, relaxed": 3.5}}}